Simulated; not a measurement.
{"material": "amorphous Si₇₆Al₂₄ oxide", "family": "silicate, aluminate and oxynitride glasses", "design": {"Al": 24, "Mg": 0, "Sr": 0, "La": 0, "Y": 0, "Sc": 0, "Ta": 0, "Ti": 0, "nitrogen": 0}, "nominal_atomic_percent": {"Si": 26.39, "Al": 8.33, "O": 65.28}, "method": "One small cell of this glass, which a learned potential quenched from the melt. r²SCAN in the DFT code relaxed the atoms without spin, in a cell whose volume the potential had set, and HSE06 was run on the result. A gap lies between a cell's highest filled and lowest empty levels at Γ, so tail and defect states count. The formation energy is from the elements' crystals and O₂ and N₂ molecules, with no correction. The quench is many orders of magnitude faster than any real melt's, and the glass has no hydrogen or pores, so a deposited film may be denser or lighter. This composition may crystallise or unmix when it is really melted.", "check_against_measurements": "None of these values has been checked against measurements.", "atoms_in_the_cell": {"Al": 6, "O": 51, "Si": 21}, "shows_crystalline_order": false, "formation_energy_ev_per_atom": -2.896, "r2scan_gap_ev": 4.695, "hse06_gap_ev": 5.812, "relaxation": {"converged": true, "steps": 5, "energy_change_ev": -0.077, "largest_force_left_ev_per_angstrom": 0.027}, "structure_from_the_learned_potential": {"cubic_cell_side_angstrom": 10.491, "positions_angstrom": {"Al": [[2.496, 8.788, 4.257], [10.012, 10.112, 0.983], [5.953, 7.87, 8.359], [7.47, 0.978, 2.67], [0.025, 7.035, 1.203], [6.056, 4.753, 9.369]], "O": [[2.031, 10.403, 4.206], [6.982, 4.613, 2.907], [0.522, 0.668, 2.012], [3.579, 3.712, 6.403], [8.049, 1.422, 5.571], [1.325, 8.133, 5.409], [2.26, 5.161, 9.995], [5.193, 8.549, 0.742], [9.603, 4.959, 3.564], [2.698, 8.423, 2.561], [1.347, 4.753, 5.134], [3.338, 6.315, 5.913], [1.543, 5.22, 7.608], [7.901, 0.259, 7.839], [3.077, 10.068, 0.341], [5.673, 4.371, 7.764], [0.051, 1.528, 4.53], [8.505, 2.547, 3.351], [4.357, 3.978, 3.363], [10.233, 6.126, 10.069], [9.054, 4.219, 1.192], [5.494, 3.455, 10.358], [5.663, 7.291, 6.77], [5.441, 6.144, 4.359], [4.773, 9.098, 8.789], [9.424, 8.747, 4.532], [2.565, 3.796, 1.519], [6.109, 0.268, 3.51], [1.34, 6.104, 1.801], [6.058, 3.741, 5.242], [6.319, 9.933, 5.927], [7.592, 8.287, 8.689], [5.753, 1.838, 6.9], [4.463, 8.539, 4.718], [0.699, 8.695, 0.874], [8.599, 10.053, 2.303], [7.043, 1.866, 1.298], [4.091, 5.93, 1.316], [5.394, 6.497, 9.566], [2.917, 7.624, 10.479], [9.742, 8.803, 7.202], [9.119, 7.522, 2.131], [9.477, 3.683, 5.696], [5.35, 0.711, 10.213], [2.306, 2.229, 3.402], [9.425, 9.922, 9.815], [9.849, 6.439, 5.795], [10.318, 3.914, 9.272], [4.424, 1.947, 1.759], [7.003, 8.386, 3.73], [7.762, 4.998, 9.531]], "Si": [[10.228, 5.027, 5.082], [8.71, 9.415, 8.414], [8.504, 4.127, 2.708], [8.536, 8.589, 3.191], [10.243, 8.063, 5.792], [0.956, 5.091, 9.102], [6.97, 0.769, 6.619], [5.951, 9.444, 4.426], [4.608, 9.788, 10.223], [5.703, 4.622, 3.933], [4.471, 7.136, 0.293], [1.21, 1.04, 3.455], [5.594, 2.054, 0.623], [2.553, 5.329, 1.112], [2.5, 4.96, 6.276], [5.225, 3.391, 6.613], [3.442, 2.938, 2.538], [9.202, 2.293, 4.901], [2.361, 8.779, 1.045], [4.753, 7.009, 5.518], [9.168, 4.734, 10.15]]}}, "structure_relaxed_by_dft": {"cubic_cell_side_angstrom": 10.491, "positions_angstrom": {"Al": [[2.488, 8.79, 4.244], [10.038, 10.126, 0.962], [5.966, 7.898, 8.37], [7.46, 0.972, 2.669], [0.028, 7.05, 1.164], [6.046, 4.749, 9.37]], "O": [[2.049, 10.411, 4.2], [6.96, 4.606, 2.911], [0.535, 0.666, 2.011], [3.571, 3.701, 6.39], [8.048, 1.411, 5.562], [1.332, 8.121, 5.398], [2.266, 5.139, 9.974], [5.182, 8.548, 0.761], [9.58, 4.964, 3.574], [2.703, 8.424, 2.554], [1.349, 4.766, 5.117], [3.35, 6.302, 5.935], [1.513, 5.186, 7.599], [7.89, 0.263, 7.845], [3.097, 10.081, 0.369], [5.646, 4.381, 7.759], [0.034, 1.488, 4.526], [8.5, 2.548, 3.363], [4.323, 4.0, 3.387], [10.239, 6.097, 10.054], [9.038, 4.235, 1.196], [5.473, 3.472, 10.376], [5.675, 7.29, 6.783], [5.449, 6.143, 4.375], [4.799, 9.129, 8.804], [9.458, 8.717, 4.493], [2.548, 3.804, 1.515], [6.091, 0.26, 3.492], [1.334, 6.12, 1.773], [6.043, 3.725, 5.247], [6.339, 9.935, 5.917], [7.617, 8.283, 8.692], [5.762, 1.841, 6.925], [4.477, 8.531, 4.725], [0.714, 8.704, 0.867], [8.601, 10.055, 2.294], [7.033, 1.912, 1.326], [4.092, 5.92, 1.296], [5.403, 6.505, 9.574], [2.921, 7.625, 10.468], [9.738, 8.814, 7.175], [9.113, 7.516, 2.095], [9.493, 3.671, 5.702], [5.388, 0.72, 10.252], [2.276, 2.26, 3.425], [9.44, 9.922, 9.801], [9.85, 6.433, 5.799], [10.308, 3.89, 9.277], [4.408, 1.955, 1.788], [7.018, 8.389, 3.731], [7.769, 4.977, 9.508]], "Si": [[10.224, 5.023, 5.086], [8.715, 9.422, 8.403], [8.487, 4.126, 2.713], [8.542, 8.583, 3.17], [10.254, 8.061, 5.785], [0.954, 5.059, 9.103], [6.97, 0.773, 6.622], [5.961, 9.442, 4.421], [4.619, 9.807, 10.247], [5.691, 4.613, 3.947], [4.47, 7.144, 0.295], [1.212, 1.039, 3.461], [5.572, 2.076, 0.651], [2.552, 5.331, 1.09], [2.497, 4.947, 6.271], [5.22, 3.382, 6.62], [3.413, 2.954, 2.551], [9.21, 2.286, 4.908], [2.378, 8.778, 1.034], [4.759, 7.008, 5.543], [9.167, 4.721, 10.142]]}}, "run_times": ["a learned potential's quench at 7 K/ps in LAMMPS, 4 melts to a run, 4 runs (398 to 403 atoms): 3,784 to 4,998 s each on 4 vCPUs (AMD EPYC).", "a learned potential's quench of 6 small cells in LAMMPS (78 atoms): 248 s on 4 vCPUs (AMD EPYC).", "r²SCAN relaxation, 6 runs (78 to 83 atoms): 22 to 67 s each on 16 vCPUs (AMD EPYC, Intel Xeon).", "r²SCAN single point, 6 runs (78 to 83 atoms): 5 to 18 s each on 16 vCPUs (AMD EPYC, Intel Xeon).", "HSE06 single point, 6 runs (78 to 83 atoms): 11 to 22 s each on 16 vCPUs (AMD EPYC, Intel Xeon)."]}